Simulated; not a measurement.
{"formula": "Ra2AgIO6", "space_group": "Fm-3m", "property": "Bader charges", "method": {"name": "r²SCAN, with Bader's analysis of the density", "program": "our DFT code", "known_error": "In our tests on over 100 crystals, our DFT code's and VASP's mean charges of an element differed by 0.01 e in the median, and by about 0.3 e at most, in perchlorates, where our DFT code's match a calculation with all the electrons."}, "notes": ["A Bader charge is not an oxidation state: in a salt it's usually smaller, and in an alloy it also counts how the atoms share the space.", "Our own script averages the atoms' charges, and gives any maximum of the density on a bond between two like atoms of a non-metal or metalloid to those atoms.", "The values leave out spin–orbit coupling.", "The remaining notes are on the crystal's structure and ground state.", "Nearly all the compounds of Ra from which the hull is built are copies of like elements' compounds, so a missing competing phase is likelier than usual.", "r²SCAN puts Cu's and Ag's filled d levels too high, so such a compound's gap is typically 0.8 to 1.5 eV too narrow, and can close."], "structure": {"cell": {"a": 8.581}, "sites": [["Ag", "4a", 0, 0, 0], ["Ra", "8c", 0.25, 0.25, 0.25], ["I", "4b", 0.5, 0.5, 0.5], ["O", "24e", 0.2786, 0, 0]], "relaxed_in": "r²SCAN", "starting_structure": "a guess, made by putting other elements into another crystal's structure, with its cell estimated from like compounds, by learned potentials and a fit to DFT's volumes"}, "values": {"mean_charges_e": {"Ag": 0.77, "Ra": 1.66, "I": 3.5, "O": -1.27}, "mean_basin_volumes_Å3": {"Ag": 16.3, "Ra": 26.2, "I": 8.6, "O": 13.5}}, "ground_state": {"method": "r²SCAN", "program": "our DFT code", "energy_above_hull_meV_per_atom": 0, "magnetic_order": "none"}, "notes_on_the_results": {"notes": ["The remaining notes are on the crystal's structure and ground state.", "The crystal's relaxation began in space group R-3 with 10 atoms in the primitive cell, and ended within 0.03 Å of the higher symmetry of space group Fm-3m."]}, "run_times": {"this_property": ["Our DFT code, r²SCAN single point with Bader charges (10 atoms, 6×6×6 k-mesh): 28 s on 4 vCPUs (Intel Xeon)."]}}